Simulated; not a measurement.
{"capacitor": "A film of wurtzite Al₀.₆₇Sc₀.₃₃N (0001), 8 cation planes thick, at the polar bulk's lattice, between Ti-ended TiN(111) electrodes, polarised upwards, with one added N atom in the layer of cation plane 5", "model": "It's a periodic stack at 0 K, which starts as one domain with abrupt, coherent interfaces, though the search may move their outermost anions. One slab of the electrode joins the film's top to the next image's bottom, which shorts the capacitor. The cell's area is 55.3 Å², each plane has 6 of the film's cations, and the electrodes are strained onto it. The alloy is one ordered arrangement, with the same composition in every layer, and its rarer cations in zigzag chains of neighbours across the film, so its gap can differ from a random alloy's. Unless a change is named, the film starts stoichiometric, in whole bilayers. Polarisation is counted from the flat, layered form's, so it points to the metal-polar face.", "method": "Plane-wave PAW DFT in VASP 6.6.1 at 520 eV, with 3 irreducible k-points, Gaussian smearing of 0.15 eV and no spin. For each face the learned potential PET-MAD proposed structures, from a basin-hopping search of the registry and the outermost atoms' places, at one orientation of the electrode. Where it found several low ones, they were ranked by three DFT steps each, in a film of 6 cation planes whose middle was held as in the bulk. The whole stack's atoms and its third cell vector were then relaxed in r²SCAN+rVV10, with PET-MAD proposing the steps. Every other method is a single point on that structure. In that relaxed stack PET-MAD tried 24 places for the atom. After three DFT steps its best starts had 0.00 eV and 0.23 eV over the one that was relaxed in r²SCAN+rVV10, as a neutral cell. The defect repeats every 55 Å² (1.8×10¹⁴ cm⁻²), with its nearest image 5.6 Å away. A defect can trade electrons with the electrodes, and a charged one is then a sheet of charge, which can cost more than a dilute one would. The N comes from N₂ at 0 K, with no zero-point energy or correction of the molecule's binding. Where atoms took each other's sites, the defect is given where it ended. The bands' shifts are those of the electrostatic potential at the cations. A barrier is the distance from the Fermi level to the film's band edge, extrapolated to its outermost cations along the straight line of the electrostatic potential at its middle's atoms, whose slope is the field. In a polar (001) fluorite that line is fitted with a tail from each face, which falls to 31% a plane, so its field is the one that the middle would have without the faces' distortions. r²SCAN+rVV10's edges are those of a crystal that repeats the film's middle, on a Γ-centred mesh and without spin–orbit coupling. A layer's offset is null where it lacks a fifth or more of the bulk's anions.", "known_errors": "These energies have no measured values to be checked against. Faces of nearly the same energy can have very different barriers, and the search can miss a lower one. Between HfO₂, Hf₀.₅Zr₀.₅O₂ and ZrO₂ on one electrode, beyond the usual shift between those films, 30% of the barriers differed by over 0.25 eV (14% of their mean), and the worst by 2.5 eV, which can reverse the change on switching. So such a difference may come from the face that was found, and not from the film or electrode.", "numerical_checks": "The relaxation took 5 DFT points, and left a largest force of 0.024 eV/Å. A single point with spin ended with no moment over 0.05 µB.", "doubts": ["The electrode is strained by up to 5.6%."], "the_film's_bulk": {"lattice": "stress-free", "atoms_in_its_cell": 12, "that_cell's_r²SCAN+rVV10_edges_A": [5.636, 5.657, 4.96], "angles_deg": [90.0, 90.0, 119.9], "gaps_eV": {"r²SCAN+rVV10": 3.28, "PBEsol": 2.8, "LDA": 2.75, "RPBE": 2.94, "TASK": 3.93, "HSE06": 4.2}, "the_polar_phase's_r²SCAN+rVV10_polarisation_across_the_film_uC_per_cm2": 106.3, "its_PBEsol_optical_permittivity": 5.7}, "the_electrodes": {"crystal": "rock-salt TiN", "face": "Ti-ended TiN(111)", "r²SCAN+rVV10_bulk_a_b_c_A": [4.222, 4.222, 4.222], "principal_strains_to_fit_the_film_percent": [-5.1, -5.6], "atomic_planes": 7, "atoms_in_its_first_plane": {"Ti": 8}}, "energy_to_make_it_eV": {"r²SCAN+rVV10": 2.42, "PBEsol": 2.32, "LDA": 1.83, "RPBE": 3.2, "the_methods_agree_in_sign": "yes", "PBEsol_on_a_finer_k-mesh": 2.33}, "without_the_defect": {"outcome": "It stays polar, with 106% of the bulk's polarisation across its middle.", "r²SCAN+rVV10_barriers_at_the_bottom_and_top_eV": {"for_electrons": [0.73, 1.78], "for_holes": [2.67, 1.62]}, "r²SCAN+rVV10_upward_field_MV_per_cm": 6.0}, "r²SCAN+rVV10_surroundings": {"the_moved_or_added_atom": {"height_above_the_bottom_cation_plane_A": 9.55, "its_nearest_atoms_A": "N 1.48; Al 1.84; Al 2.00; Sc 2.12; Sc 2.36; N 2.59; N 2.74; Sc 2.76", "Bader_charge_e": -1.43}, "electrons_that_the_electrode's_own_atoms_gain_at_the_bottom_and_top_by_Bader": [-0.16, 0.13], "cation_planes_from_the_bottom": {"height_A": [0.0, 2.49, 5.0, 7.53, 10.02, 12.47, 14.94, 17.43], "cations'_offset_above_their_layer's_anions_A": [0.67, 0.57, 0.58, 0.59, 0.53, 0.47, 0.47, 0.51], "that_offset_in_the_bulk_A": [0.5, 0.5, 0.5, 0.5, 0.5, 0.5, 0.5, 0.5], "states_at_the_Fermi_level_per_eV_and_cation": [0.076, 0.0064, 0.00079, 0.00017, 0.00044, 0.0013, 0.0082, 0.035], "cations'_mean_Bader_charge_e": [2.15, 2.23, 2.23, 2.23, 2.23, 2.23, 2.23, 1.82], "that_offset_without_the_defect_A": [0.63, 0.53, 0.53, 0.54, 0.54, 0.54, 0.53, 0.56], "the_defect's_shift_of_the_bands_against_the_Fermi_level_eV": [0.07, 0.32, 0.52, 0.64, 0.83, 0.48, 0.34, 0.15]}}, "r²SCAN+rVV10_structure": {"formula": "Sc16N73Al32Ti32", "cell_A": [[5.636, 0.0, 0.0], [0.0, 9.81, 0.0], [0.167, -4.891, 29.96]], "only_these_atoms_are_printed": "those within 4.5 Å of the defect", "atoms_x_y_z_A": "N 0.09 6.68 6.90; N 0.04 3.16 6.91; N 2.65 4.89 7.06; Al 4.73 8.16 7.48; Al 4.69 1.66 7.49; Al 1.85 3.20 7.51; Al 1.90 6.60 7.51; Sc 4.75 4.93 7.67; N 1.76 2.91 9.35; N 4.62 1.67 9.36; N 1.96 6.81 9.36; N 4.72 8.11 9.37; N 0.06 5.06 9.55; N 4.33 4.58 9.86; Al 0.00 3.11 10.00; Sc 2.36 4.83 10.01; Al 2.88 1.64 10.02; Al 0.24 6.83 10.02; Al 2.96 8.16 10.04; N 0.11 3.07 11.88; N 0.12 6.77 11.88; Sc 4.73 4.91 12.14; N 2.59 4.90 12.23; Al 1.87 6.63 12.54; Al 1.85 3.18 12.55; Al 4.71 8.14 12.56"}, "run_times": ["r²SCAN+rVV10 relaxation of the film's bulk crystal in VASP (12 atoms): 1,844 s on 32 vCPUs (AMD EPYC).", "r²SCAN+rVV10, PBEsol, LDA, RPBE, TASK band edges of the film's bulk crystal in VASP (12 atoms): 82 s on 32 vCPUs (Intel Xeon).", "HSE06 band edges of the film's bulk crystal in VASP (12 atoms): 927 s on 32 vCPUs (AMD EPYC).", "r²SCAN+rVV10 Berry phases and PBEsol optical permittivity of the film's bulk crystal in VASP (12 atoms): 672 s on 32 vCPUs (AMD EPYC).", "r²SCAN+rVV10 relaxation of an electrode's bulk crystal in VASP (8 atoms): 752 s on 16 vCPUs (AMD EPYC).", "r²SCAN+rVV10 relaxation and single points of a molecule in VASP (2 atoms): 178 s on 16 vCPUs (AMD EPYC).", "search for an interface's structure with the learned potential PET-MAD, 2 runs (104 atoms): 495 to 572 s each on 32 vCPUs (AMD EPYC, Intel Xeon).", "first relaxation of a capacitor with the learned potential PET-MAD, 5 runs (128 to 152 atoms): 16 to 29 s each on 8 vCPUs (AMD EPYC).", "r²SCAN+rVV10 relaxation of a capacitor in VASP, with steps from PET-MAD, 8 runs (128 to 153 atoms): 1,398 to 3,572 s each on 32 vCPUs (AMD EPYC, Intel Xeon).", "search for a defect's site with the learned potential PET-MAD (152 atoms): 115 s on 32 vCPUs (AMD EPYC).", "r²SCAN+rVV10 single point of a capacitor in VASP, with Bader charges by critic2, 2 runs (152 to 153 atoms): 1,049 to 1,287 s each on 32 vCPUs (Intel Xeon).", "PBEsol, LDA, RPBE single points of a capacitor in VASP, 2 runs (152 to 153 atoms): 909 to 1,489 s each on 32 vCPUs (AMD EPYC, Intel Xeon).", "PBEsol single point of a capacitor in VASP, 2 runs (152 to 153 atoms): 769 to 941 s each on 32 vCPUs (AMD EPYC, Intel Xeon).", "r²SCAN+rVV10 single point of a capacitor with spin in VASP, 2 runs (152 to 153 atoms): 2,443 to 2,664 s each on 32 vCPUs (AMD EPYC, Intel Xeon).", "TASK single point of a capacitor in VASP (152 atoms): 976 s on 32 vCPUs (AMD EPYC).", "r²SCAN+rVV10 band edges and Berry phase of a crystal that repeats the film's middle in VASP (12 atoms): 92 s on 32 vCPUs (AMD EPYC)."]}